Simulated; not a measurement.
{"series": "Thermal ALD from Ru(tmm)(CO)3 and HCOOH", "what_changes": "the film or its face", "about": "These values are gathered from the members' own records, and the series may have further members that aren't given here. A pair of members is compared in the methods that have both. The methods disagree on it if two put it in opposite orders, each by more than any stated margin, and it's otherwise too close to tell if one is within that margin. Signs are counted likewise. A percentage is null where the mean size is within the margin. Agreement between methods doesn't show that they're right.", "quantities": [{"quantity": "the lowest temperature at which the film grows, limited or not, in K", "methods_and_checks": ["Our own mean-field simulations of thermal ALD on one face of the film, every 25 °C from 50 to 650 °C, with rate constants from plane-wave DFT: rev-vdW-DF2's structures and vibrations, and each functional's single points. Doses are 10 Pa of the precursor for 2 s and 100 Pa of each co-reactant for 10 s. optB88-vdW is close kin to rev-vdW-DF2, and RPBE has no dispersion, which can give a molecule a false barrier to landing. The model has only the film's own surface and buries free carbon only where a quantity says so, so it can miss the decomposition that ends a real window. It assumes that by-products never return, so that an uphill cycle can run, that a dose of Si or B limits itself, and that just one layer of a compound film can react in a cycle, and mixes freely. It also assumes that H and a co-reactant's own species don't crowd the precursor's, though in DFT's layers they do. Many windows rest on that, so a note gives rev-vdW-DF2's value with shared crowding where it differs. Each cycle has its own list of steps, whose choice can change a carbon-bearing precursor's growth hundreds of times, and decide whether there is any. A full layer can jam, since a step's products need their whole size in it, which can give a false lack of growth. Growth can be very sensitive to those sizes: making one residue 7% smaller cut one cycle's a hundredfold, and giving fragments that differ only in H their own sizes, in place of one, moved some onsets by over 200 K, in several functionals alike. Growth counts as the film's where it's near its composition, the precursor doesn't go on depositing with its residues, and no one foreign solid stays favoured, with over one atom a nm² of its foreign elements on the face, through all the doses (in unlimited growth, the precursor's) of the last cycle, or of most of the last ones where they swing. One usually is after some dose, so a real film may be impure. Growth doesn't count as self-limited where a longer dose of the precursor, or of a co-reactant with Al or Zn, was found to raise the deposit steeply, to several layers. All four functionals put every checked deposition from a halide, a carbonyl or RuO4 too far uphill, by about half of its enthalpy's mean size, so a lack of growth, or etching, may be false even where they agree. This model missed our pass mark against published processes (70% of each outcome right, and temperatures within 50 K, better than guessing their median and 75% in order). So did an earlier version, whose cases guided its changes. It ran at its own doses, on flat faces, and is fitted to no case, but wasn't built blind to any. Growth counted, self-limited or not, at any temperature that the paper tried, unless one foreign solid stayed favoured. The figures are rev-vdW-DF2's. Its new cases are too few for a pass. Of 6 processes that grew the metal, it grew it in 3, but all of those are just old cases with one more dose. In 6 that grew an oxide or a nitride, it grew no metal, but nothing else either. For 7 precursors, its temperatures of decomposition were a mean 219 K from the published ones (42% of the absolute temperature; +162 K with its sign), or 120 K (23%; +40 K) if their carbon can become graphite, against 85 K for guessing their median. Many of the published ones are only upper bounds, and one is disputed. On the old cases, which are no test of the changes, it grew the metal in 19 of the 24 that did (RPBE in 4, and rev-vdW-DF2 in 2 if every adsorbate crowds every other), and wrongly in 3 of the 11 that didn't. It was off by 78 K (16%; +58 K) in 18 lowest reported temperatures of growth, against 47 K for guessing, and by 267 K (50%; +255 K) in 8 of decomposition, or 126 K (24%; +37 K) with graphite, against 86 K. Temperatures outside 50 to 650 °C count as those ends, and without graphite 9 of the 15 precursors didn't decompose below 650 °C. Most of the processes that grew the metal burn the ligands of Ru, Rh or Ir, and none confirms the model's growth from a chloride, or of a silicide or an aluminide. The model also missed our pass mark on published processes for Co, Cu, Ni, Pt, W and four nitrides, with no silicide or aluminide among them. They were listed beforehand, but the model was then changed after runs on closely related cycles, and a few weren't calculated. In rev-vdW-DF2 it grew the metal in 13 of 15 that did (7 if every adsorbate crowds every other, and 4 in RPBE), though two of those were only a Cu precursor's own decomposition. The count stayed at 13 until more of nitrogen's steps were added, which made it 14, but that came after these results had been seen, so the gain is no test. It grew the metal in just 2 of 12 more that had been set aside as poorer tests. It grew a conducting nitride in 2 of 10 that did, and only from 450 °C. Of 28 that gave an oxide, another nitride or nothing, it wrongly grew the conductor in 11 (4 with that crowding), and nothing in 14. With O₂ or O₃ as the only co-reactant, all 12 processes of Co, Cu, Ni and W really gave oxides, but it gave the metal in 7. It was off by a mean 122 K (23% of the absolute temperature; +89 K with its sign) in 11 lowest reported temperatures of growth, most of all on the nitrides, against 79 K for guessing their median. In 11 temperatures of decomposition, many only bounds and none on Cu or Ni, it was off by 264 K (51%; +264 K), or 135 K (26%; +84 K) with graphite, against 66 K. Those figures count as 650 °C the 2 that didn't grow below that, and the 7 that didn't decompose (1 with graphite)."], "members": [{"member": "Ru(0001)", "note": "None up to 923 K in r²SCAN+rVV10 and optB88-vdW. With shared crowding, none. The cycles already deposit from 548 K in rev-vdW-DF2 (solid C), 573 K in r²SCAN+rVV10 (solid C), 548 K in optB88-vdW (solid C) and 673 K in RPBE (solid C), and only the favouring of that solid keeps this from counting. How much of it would form wasn't calculated. At 375 °C rev-vdW-DF2 favours solid C after Ru(tmm)(CO)3, by 1.13 eV an atom. The model keeps such atoms on top, for another dose to remove, so a real film may be less pure, or that solid. The precursor's carbon has no sink in the model's main runs, so any that stays shuts the face, and limits the growth by assumption. A lack of deposition by the precursor alone, or a window's upper end, is therefore no sign that it's stable. In the other limit, if its carbon can also become graphite with no barrier, which may be too easy, the precursor alone first goes on depositing at 300 °C in rev-vdW-DF2. Only bare C atoms and chains become graphite, so any other fragments can jam the face, and delay that by over 100 K.", "rev-vdW-DF2": 648.0, "RPBE": 723.0}, {"member": "Ru(10-11)", "note": "With shared crowding, 648 K. The cycles already deposit from 523 K in rev-vdW-DF2 (solid C), 548 K in r²SCAN+rVV10 (solid C) and 548 K in optB88-vdW (solid C), and only the favouring of that solid keeps this from counting. How much of it would form wasn't calculated. At 375 °C rev-vdW-DF2 favours solid C after Ru(tmm)(CO)3, by 0.79 eV an atom. The model keeps such atoms on top, for another dose to remove, so a real film may be less pure, or that solid. The precursor's carbon has no sink in the model's main runs, so any that stays shuts the face, and limits the growth by assumption. A lack of deposition by the precursor alone, or a window's upper end, is therefore no sign that it's stable. In the other limit, if its carbon can also become graphite with no barrier, which may be too easy, the precursor alone first goes on depositing at 275 °C in rev-vdW-DF2. Only bare C atoms and chains become graphite, so any other fragments can jam the face, and delay that by over 100 K.", "rev-vdW-DF2": 598.0, "r²SCAN+rVV10": 648.0, "optB88-vdW": 598.0, "RPBE": 673.0}, {"member": "Ru(10-15)", "note": "With shared crowding, none. The cycles already deposit from 673 K in r²SCAN+rVV10 (solid C) and 673 K in RPBE (solid C), and only the favouring of that solid keeps this from counting. How much of it would form wasn't calculated. At 250 °C rev-vdW-DF2 favours solid C after Ru(tmm)(CO)3, by 0.94 eV an atom. The model keeps such atoms on top, for another dose to remove, so a real film may be less pure, or that solid. In the model all sites are alike, and each fragment and top has the best place that was found, so on this face every site can act as the step's edge, and the terraces have no paths of their own. As the precursor lands, a ligand already lets go of much of its hold on the metal, so its binding includes that, and its first barriers aren't those of the whole molecule. Whether a search finds such a form is partly chance, and can make similar precursors' binding differ by over 2 eV. The precursor's carbon has no sink in the model's main runs, so any that stays shuts the face, and limits the growth by assumption. A lack of deposition by the precursor alone, or a window's upper end, is therefore no sign that it's stable. In the other limit, if its carbon can also become graphite with no barrier, which may be too easy, the precursor alone first goes on depositing at 125 °C in rev-vdW-DF2. Only bare C atoms and chains become graphite, so any other fragments can jam the face, and delay that by over 100 K. At 450 °C in r²SCAN+rVV10; 300 to 400 °C in optB88-vdW; 400 °C in RPBE the cycles don't settle, but swing, and their mean is given. Such swings need the model's uniform layer, and may not be real.", "rev-vdW-DF2": 498.0, "r²SCAN+rVV10": 723.0, "optB88-vdW": 473.0, "RPBE": 698.0}], "agreement": {"margin": 25.0, "all methods but RPBE": {"on_each_member's_sign": {"agree": 2, "disagree": 0}, "on_each_pair's_order": {"agree": 0, "disagree": 1}}, "all methods": {"on_each_member's_sign": {"agree": 3, "disagree": 0}, "on_each_pair's_order": {"agree": 1, "disagree": 1, "too_close_to_tell": 1}}, "r²SCAN+rVV10 against rev-vdW-DF2": {"on_each_member's_sign": {"agree": 2, "disagree": 0}, "on_each_pair's_order": {"agree": 0, "disagree": 1}, "mean_difference": 138.0, "mean_absolute_difference_as_percent_of_the_mean_size": 25.1, "mean_absolute_difference_in_changes_between_members_as_percent_of_their_mean_size": 175.0}, "optB88-vdW against rev-vdW-DF2": {"on_each_member's_sign": {"agree": 2, "disagree": 0}, "on_each_pair's_order": {"agree": 1, "disagree": 0}, "mean_difference": -12.5, "mean_absolute_difference_as_percent_of_the_mean_size": 2.3, "mean_absolute_difference_in_changes_between_members_as_percent_of_their_mean_size": 25.0}, "RPBE against rev-vdW-DF2": {"on_each_member's_sign": {"agree": 3, "disagree": 0}, "on_each_pair's_order": {"agree": 1, "disagree": 0, "too_close_to_tell": 2}, "mean_difference": 117.0, "mean_absolute_difference_as_percent_of_the_mean_size": 20.1, "mean_absolute_difference_in_changes_between_members_as_percent_of_their_mean_size": 83.3}}}, {"quantity": "the lowest temperature at which one dose of the precursor by itself leaves a C atom a nm² in broken ligands, in K", "methods_and_checks": ["Our own mean-field simulations of thermal ALD on one face of the film, every 25 °C from 50 to 650 °C, with rate constants from plane-wave DFT: rev-vdW-DF2's structures and vibrations, and each functional's single points. Doses are 10 Pa of the precursor for 2 s and 100 Pa of each co-reactant for 10 s. optB88-vdW is close kin to rev-vdW-DF2, and RPBE has no dispersion, which can give a molecule a false barrier to landing. The model has only the film's own surface and buries free carbon only where a quantity says so, so it can miss the decomposition that ends a real window. It assumes that by-products never return, so that an uphill cycle can run, that a dose of Si or B limits itself, and that just one layer of a compound film can react in a cycle, and mixes freely. It also assumes that H and a co-reactant's own species don't crowd the precursor's, though in DFT's layers they do. Many windows rest on that, so a note gives rev-vdW-DF2's value with shared crowding where it differs. Each cycle has its own list of steps, whose choice can change a carbon-bearing precursor's growth hundreds of times, and decide whether there is any. A full layer can jam, since a step's products need their whole size in it, which can give a false lack of growth. Growth can be very sensitive to those sizes: making one residue 7% smaller cut one cycle's a hundredfold, and giving fragments that differ only in H their own sizes, in place of one, moved some onsets by over 200 K, in several functionals alike. Growth counts as the film's where it's near its composition, the precursor doesn't go on depositing with its residues, and no one foreign solid stays favoured, with over one atom a nm² of its foreign elements on the face, through all the doses (in unlimited growth, the precursor's) of the last cycle, or of most of the last ones where they swing. One usually is after some dose, so a real film may be impure. Growth doesn't count as self-limited where a longer dose of the precursor, or of a co-reactant with Al or Zn, was found to raise the deposit steeply, to several layers. All four functionals put every checked deposition from a halide, a carbonyl or RuO4 too far uphill, by about half of its enthalpy's mean size, so a lack of growth, or etching, may be false even where they agree. This model missed our pass mark against published processes (70% of each outcome right, and temperatures within 50 K, better than guessing their median and 75% in order). So did an earlier version, whose cases guided its changes. It ran at its own doses, on flat faces, and is fitted to no case, but wasn't built blind to any. Growth counted, self-limited or not, at any temperature that the paper tried, unless one foreign solid stayed favoured. The figures are rev-vdW-DF2's. Its new cases are too few for a pass. Of 6 processes that grew the metal, it grew it in 3, but all of those are just old cases with one more dose. In 6 that grew an oxide or a nitride, it grew no metal, but nothing else either. For 7 precursors, its temperatures of decomposition were a mean 219 K from the published ones (42% of the absolute temperature; +162 K with its sign), or 120 K (23%; +40 K) if their carbon can become graphite, against 85 K for guessing their median. Many of the published ones are only upper bounds, and one is disputed. On the old cases, which are no test of the changes, it grew the metal in 19 of the 24 that did (RPBE in 4, and rev-vdW-DF2 in 2 if every adsorbate crowds every other), and wrongly in 3 of the 11 that didn't. It was off by 78 K (16%; +58 K) in 18 lowest reported temperatures of growth, against 47 K for guessing, and by 267 K (50%; +255 K) in 8 of decomposition, or 126 K (24%; +37 K) with graphite, against 86 K. Temperatures outside 50 to 650 °C count as those ends, and without graphite 9 of the 15 precursors didn't decompose below 650 °C. Most of the processes that grew the metal burn the ligands of Ru, Rh or Ir, and none confirms the model's growth from a chloride, or of a silicide or an aluminide. The model also missed our pass mark on published processes for Co, Cu, Ni, Pt, W and four nitrides, with no silicide or aluminide among them. They were listed beforehand, but the model was then changed after runs on closely related cycles, and a few weren't calculated. In rev-vdW-DF2 it grew the metal in 13 of 15 that did (7 if every adsorbate crowds every other, and 4 in RPBE), though two of those were only a Cu precursor's own decomposition. The count stayed at 13 until more of nitrogen's steps were added, which made it 14, but that came after these results had been seen, so the gain is no test. It grew the metal in just 2 of 12 more that had been set aside as poorer tests. It grew a conducting nitride in 2 of 10 that did, and only from 450 °C. Of 28 that gave an oxide, another nitride or nothing, it wrongly grew the conductor in 11 (4 with that crowding), and nothing in 14. With O₂ or O₃ as the only co-reactant, all 12 processes of Co, Cu, Ni and W really gave oxides, but it gave the metal in 7. It was off by a mean 122 K (23% of the absolute temperature; +89 K with its sign) in 11 lowest reported temperatures of growth, most of all on the nitrides, against 79 K for guessing their median. In 11 temperatures of decomposition, many only bounds and none on Cu or Ni, it was off by 264 K (51%; +264 K), or 135 K (26%; +84 K) with graphite, against 66 K. Those figures count as 650 °C the 2 that didn't grow below that, and the 7 that didn't decompose (1 with graphite)."], "members": [{"member": "Ru(0001)", "note": "Perhaps lower in rev-vdW-DF2, r²SCAN+rVV10, optB88-vdW and RPBE. The precursor's carbon has no sink in the model's main runs, so any that stays shuts the face, and limits the growth by assumption. A lack of deposition by the precursor alone, or a window's upper end, is therefore no sign that it's stable. In the other limit, if its carbon can also become graphite with no barrier, which may be too easy, the precursor alone first goes on depositing at 300 °C in rev-vdW-DF2. Only bare C atoms and chains become graphite, so any other fragments can jam the face, and delay that by over 100 K.", "rev-vdW-DF2": 323.0, "r²SCAN+rVV10": 323.0, "optB88-vdW": 323.0, "RPBE": 323.0}, {"member": "Ru(10-11)", "note": "Perhaps lower in rev-vdW-DF2, r²SCAN+rVV10, optB88-vdW and RPBE. The precursor's carbon has no sink in the model's main runs, so any that stays shuts the face, and limits the growth by assumption. A lack of deposition by the precursor alone, or a window's upper end, is therefore no sign that it's stable. In the other limit, if its carbon can also become graphite with no barrier, which may be too easy, the precursor alone first goes on depositing at 275 °C in rev-vdW-DF2. Only bare C atoms and chains become graphite, so any other fragments can jam the face, and delay that by over 100 K.", "rev-vdW-DF2": 323.0, "r²SCAN+rVV10": 323.0, "optB88-vdW": 323.0, "RPBE": 323.0}, {"member": "Ru(10-15)", "note": "Perhaps lower in rev-vdW-DF2, r²SCAN+rVV10, optB88-vdW and RPBE. In the model all sites are alike, and each fragment and top has the best place that was found, so on this face every site can act as the step's edge, and the terraces have no paths of their own. As the precursor lands, a ligand already lets go of much of its hold on the metal, so its binding includes that, and its first barriers aren't those of the whole molecule. Whether a search finds such a form is partly chance, and can make similar precursors' binding differ by over 2 eV. The precursor's carbon has no sink in the model's main runs, so any that stays shuts the face, and limits the growth by assumption. A lack of deposition by the precursor alone, or a window's upper end, is therefore no sign that it's stable. In the other limit, if its carbon can also become graphite with no barrier, which may be too easy, the precursor alone first goes on depositing at 125 °C in rev-vdW-DF2. Only bare C atoms and chains become graphite, so any other fragments can jam the face, and delay that by over 100 K.", "rev-vdW-DF2": 323.0, "r²SCAN+rVV10": 323.0, "optB88-vdW": 323.0, "RPBE": 323.0}], "agreement": {"margin": 25.0, "all methods but RPBE": {"on_each_member's_sign": {"agree": 3, "disagree": 0}, "on_each_pair's_order": {"agree": 0, "disagree": 0, "too_close_to_tell": 3}}, "all methods": {"on_each_member's_sign": {"agree": 3, "disagree": 0}, "on_each_pair's_order": {"agree": 0, "disagree": 0, "too_close_to_tell": 3}}, "r²SCAN+rVV10 against rev-vdW-DF2": {"on_each_member's_sign": {"agree": 3, "disagree": 0}, "on_each_pair's_order": {"agree": 0, "disagree": 0, "too_close_to_tell": 3}, "mean_difference": 0.0, "mean_absolute_difference_as_percent_of_the_mean_size": 0.0, "mean_absolute_difference_in_changes_between_members_as_percent_of_their_mean_size": null}, "optB88-vdW against rev-vdW-DF2": {"on_each_member's_sign": {"agree": 3, "disagree": 0}, "on_each_pair's_order": {"agree": 0, "disagree": 0, "too_close_to_tell": 3}, "mean_difference": 0.0, "mean_absolute_difference_as_percent_of_the_mean_size": 0.0, "mean_absolute_difference_in_changes_between_members_as_percent_of_their_mean_size": null}, "RPBE against rev-vdW-DF2": {"on_each_member's_sign": {"agree": 3, "disagree": 0}, "on_each_pair's_order": {"agree": 0, "disagree": 0, "too_close_to_tell": 3}, "mean_difference": 0.0, "mean_absolute_difference_as_percent_of_the_mean_size": 0.0, "mean_absolute_difference_in_changes_between_members_as_percent_of_their_mean_size": null}}}, {"quantity": "the lowest temperature at which the precursor by itself goes on depositing if its carbon can also become graphite with no barrier, in K", "methods_and_checks": ["Our own mean-field simulations of thermal ALD on one face of the film, every 25 °C from 50 to 650 °C, with rate constants from plane-wave DFT: rev-vdW-DF2's structures and vibrations, and each functional's single points. Doses are 10 Pa of the precursor for 2 s and 100 Pa of each co-reactant for 10 s. optB88-vdW is close kin to rev-vdW-DF2, and RPBE has no dispersion, which can give a molecule a false barrier to landing. The model has only the film's own surface and buries free carbon only where a quantity says so, so it can miss the decomposition that ends a real window. It assumes that by-products never return, so that an uphill cycle can run, that a dose of Si or B limits itself, and that just one layer of a compound film can react in a cycle, and mixes freely. It also assumes that H and a co-reactant's own species don't crowd the precursor's, though in DFT's layers they do. Many windows rest on that, so a note gives rev-vdW-DF2's value with shared crowding where it differs. Each cycle has its own list of steps, whose choice can change a carbon-bearing precursor's growth hundreds of times, and decide whether there is any. A full layer can jam, since a step's products need their whole size in it, which can give a false lack of growth. Growth can be very sensitive to those sizes: making one residue 7% smaller cut one cycle's a hundredfold, and giving fragments that differ only in H their own sizes, in place of one, moved some onsets by over 200 K, in several functionals alike. Growth counts as the film's where it's near its composition, the precursor doesn't go on depositing with its residues, and no one foreign solid stays favoured, with over one atom a nm² of its foreign elements on the face, through all the doses (in unlimited growth, the precursor's) of the last cycle, or of most of the last ones where they swing. One usually is after some dose, so a real film may be impure. Growth doesn't count as self-limited where a longer dose of the precursor, or of a co-reactant with Al or Zn, was found to raise the deposit steeply, to several layers. All four functionals put every checked deposition from a halide, a carbonyl or RuO4 too far uphill, by about half of its enthalpy's mean size, so a lack of growth, or etching, may be false even where they agree. This model missed our pass mark against published processes (70% of each outcome right, and temperatures within 50 K, better than guessing their median and 75% in order). So did an earlier version, whose cases guided its changes. It ran at its own doses, on flat faces, and is fitted to no case, but wasn't built blind to any. Growth counted, self-limited or not, at any temperature that the paper tried, unless one foreign solid stayed favoured. The figures are rev-vdW-DF2's. Its new cases are too few for a pass. Of 6 processes that grew the metal, it grew it in 3, but all of those are just old cases with one more dose. In 6 that grew an oxide or a nitride, it grew no metal, but nothing else either. For 7 precursors, its temperatures of decomposition were a mean 219 K from the published ones (42% of the absolute temperature; +162 K with its sign), or 120 K (23%; +40 K) if their carbon can become graphite, against 85 K for guessing their median. Many of the published ones are only upper bounds, and one is disputed. On the old cases, which are no test of the changes, it grew the metal in 19 of the 24 that did (RPBE in 4, and rev-vdW-DF2 in 2 if every adsorbate crowds every other), and wrongly in 3 of the 11 that didn't. It was off by 78 K (16%; +58 K) in 18 lowest reported temperatures of growth, against 47 K for guessing, and by 267 K (50%; +255 K) in 8 of decomposition, or 126 K (24%; +37 K) with graphite, against 86 K. Temperatures outside 50 to 650 °C count as those ends, and without graphite 9 of the 15 precursors didn't decompose below 650 °C. Most of the processes that grew the metal burn the ligands of Ru, Rh or Ir, and none confirms the model's growth from a chloride, or of a silicide or an aluminide. The model also missed our pass mark on published processes for Co, Cu, Ni, Pt, W and four nitrides, with no silicide or aluminide among them. They were listed beforehand, but the model was then changed after runs on closely related cycles, and a few weren't calculated. In rev-vdW-DF2 it grew the metal in 13 of 15 that did (7 if every adsorbate crowds every other, and 4 in RPBE), though two of those were only a Cu precursor's own decomposition. The count stayed at 13 until more of nitrogen's steps were added, which made it 14, but that came after these results had been seen, so the gain is no test. It grew the metal in just 2 of 12 more that had been set aside as poorer tests. It grew a conducting nitride in 2 of 10 that did, and only from 450 °C. Of 28 that gave an oxide, another nitride or nothing, it wrongly grew the conductor in 11 (4 with that crowding), and nothing in 14. With O₂ or O₃ as the only co-reactant, all 12 processes of Co, Cu, Ni and W really gave oxides, but it gave the metal in 7. It was off by a mean 122 K (23% of the absolute temperature; +89 K with its sign) in 11 lowest reported temperatures of growth, most of all on the nitrides, against 79 K for guessing their median. In 11 temperatures of decomposition, many only bounds and none on Cu or Ni, it was off by 264 K (51%; +264 K), or 135 K (26%; +84 K) with graphite, against 66 K. Those figures count as 650 °C the 2 that didn't grow below that, and the 7 that didn't decompose (1 with graphite)."], "members": [{"member": "Ru(0001)", "note": "The precursor's carbon has no sink in the model's main runs, so any that stays shuts the face, and limits the growth by assumption. A lack of deposition by the precursor alone, or a window's upper end, is therefore no sign that it's stable. In the other limit, if its carbon can also become graphite with no barrier, which may be too easy, the precursor alone first goes on depositing at 300 °C in rev-vdW-DF2. Only bare C atoms and chains become graphite, so any other fragments can jam the face, and delay that by over 100 K.", "rev-vdW-DF2": 573.0, "r²SCAN+rVV10": 598.0, "optB88-vdW": 573.0, "RPBE": 473.0}, {"member": "Ru(10-11)", "note": "With shared crowding, 523 K. The precursor's carbon has no sink in the model's main runs, so any that stays shuts the face, and limits the growth by assumption. A lack of deposition by the precursor alone, or a window's upper end, is therefore no sign that it's stable. In the other limit, if its carbon can also become graphite with no barrier, which may be too easy, the precursor alone first goes on depositing at 275 °C in rev-vdW-DF2. Only bare C atoms and chains become graphite, so any other fragments can jam the face, and delay that by over 100 K.", "rev-vdW-DF2": 548.0, "r²SCAN+rVV10": 548.0, "optB88-vdW": 573.0, "RPBE": 473.0}, {"member": "Ru(10-15)", "note": "With shared crowding, 473 K. In the model all sites are alike, and each fragment and top has the best place that was found, so on this face every site can act as the step's edge, and the terraces have no paths of their own. As the precursor lands, a ligand already lets go of much of its hold on the metal, so its binding includes that, and its first barriers aren't those of the whole molecule. Whether a search finds such a form is partly chance, and can make similar precursors' binding differ by over 2 eV. The precursor's carbon has no sink in the model's main runs, so any that stays shuts the face, and limits the growth by assumption. A lack of deposition by the precursor alone, or a window's upper end, is therefore no sign that it's stable. In the other limit, if its carbon can also become graphite with no barrier, which may be too easy, the precursor alone first goes on depositing at 125 °C in rev-vdW-DF2. Only bare C atoms and chains become graphite, so any other fragments can jam the face, and delay that by over 100 K.", "rev-vdW-DF2": 398.0, "r²SCAN+rVV10": 423.0, "optB88-vdW": 398.0, "RPBE": 398.0}], "agreement": {"margin": 25.0, "all methods but RPBE": {"on_each_member's_sign": {"agree": 3, "disagree": 0}, "on_each_pair's_order": {"agree": 2, "disagree": 0, "too_close_to_tell": 1}}, "all methods": {"on_each_member's_sign": {"agree": 3, "disagree": 0}, "on_each_pair's_order": {"agree": 2, "disagree": 0, "too_close_to_tell": 1}}, "r²SCAN+rVV10 against rev-vdW-DF2": {"on_each_member's_sign": {"agree": 3, "disagree": 0}, "on_each_pair's_order": {"agree": 2, "disagree": 0, "too_close_to_tell": 1}, "mean_difference": 16.7, "mean_absolute_difference_as_percent_of_the_mean_size": 3.3, "mean_absolute_difference_in_changes_between_members_as_percent_of_their_mean_size": 14.3}, "optB88-vdW against rev-vdW-DF2": {"on_each_member's_sign": {"agree": 3, "disagree": 0}, "on_each_pair's_order": {"agree": 2, "disagree": 0, "too_close_to_tell": 1}, "mean_difference": 8.33, "mean_absolute_difference_as_percent_of_the_mean_size": 1.6, "mean_absolute_difference_in_changes_between_members_as_percent_of_their_mean_size": 14.3}, "RPBE against rev-vdW-DF2": {"on_each_member's_sign": {"agree": 3, "disagree": 0}, "on_each_pair's_order": {"agree": 2, "disagree": 0, "too_close_to_tell": 1}, "mean_difference": -58.3, "mean_absolute_difference_as_percent_of_the_mean_size": 11.5, "mean_absolute_difference_in_changes_between_members_as_percent_of_their_mean_size": 57.1}}}, {"quantity": "the width of the film's window of self-limited growth up to 400 °C, in K (25 for each temperature in it)", "methods_and_checks": ["Our own mean-field simulations of thermal ALD on one face of the film, every 25 °C from 50 to 650 °C, with rate constants from plane-wave DFT: rev-vdW-DF2's structures and vibrations, and each functional's single points. Doses are 10 Pa of the precursor for 2 s and 100 Pa of each co-reactant for 10 s. optB88-vdW is close kin to rev-vdW-DF2, and RPBE has no dispersion, which can give a molecule a false barrier to landing. The model has only the film's own surface and buries free carbon only where a quantity says so, so it can miss the decomposition that ends a real window. It assumes that by-products never return, so that an uphill cycle can run, that a dose of Si or B limits itself, and that just one layer of a compound film can react in a cycle, and mixes freely. It also assumes that H and a co-reactant's own species don't crowd the precursor's, though in DFT's layers they do. Many windows rest on that, so a note gives rev-vdW-DF2's value with shared crowding where it differs. Each cycle has its own list of steps, whose choice can change a carbon-bearing precursor's growth hundreds of times, and decide whether there is any. A full layer can jam, since a step's products need their whole size in it, which can give a false lack of growth. Growth can be very sensitive to those sizes: making one residue 7% smaller cut one cycle's a hundredfold, and giving fragments that differ only in H their own sizes, in place of one, moved some onsets by over 200 K, in several functionals alike. Growth counts as the film's where it's near its composition, the precursor doesn't go on depositing with its residues, and no one foreign solid stays favoured, with over one atom a nm² of its foreign elements on the face, through all the doses (in unlimited growth, the precursor's) of the last cycle, or of most of the last ones where they swing. One usually is after some dose, so a real film may be impure. Growth doesn't count as self-limited where a longer dose of the precursor, or of a co-reactant with Al or Zn, was found to raise the deposit steeply, to several layers. All four functionals put every checked deposition from a halide, a carbonyl or RuO4 too far uphill, by about half of its enthalpy's mean size, so a lack of growth, or etching, may be false even where they agree. This model missed our pass mark against published processes (70% of each outcome right, and temperatures within 50 K, better than guessing their median and 75% in order). So did an earlier version, whose cases guided its changes. It ran at its own doses, on flat faces, and is fitted to no case, but wasn't built blind to any. Growth counted, self-limited or not, at any temperature that the paper tried, unless one foreign solid stayed favoured. The figures are rev-vdW-DF2's. Its new cases are too few for a pass. Of 6 processes that grew the metal, it grew it in 3, but all of those are just old cases with one more dose. In 6 that grew an oxide or a nitride, it grew no metal, but nothing else either. For 7 precursors, its temperatures of decomposition were a mean 219 K from the published ones (42% of the absolute temperature; +162 K with its sign), or 120 K (23%; +40 K) if their carbon can become graphite, against 85 K for guessing their median. Many of the published ones are only upper bounds, and one is disputed. On the old cases, which are no test of the changes, it grew the metal in 19 of the 24 that did (RPBE in 4, and rev-vdW-DF2 in 2 if every adsorbate crowds every other), and wrongly in 3 of the 11 that didn't. It was off by 78 K (16%; +58 K) in 18 lowest reported temperatures of growth, against 47 K for guessing, and by 267 K (50%; +255 K) in 8 of decomposition, or 126 K (24%; +37 K) with graphite, against 86 K. Temperatures outside 50 to 650 °C count as those ends, and without graphite 9 of the 15 precursors didn't decompose below 650 °C. Most of the processes that grew the metal burn the ligands of Ru, Rh or Ir, and none confirms the model's growth from a chloride, or of a silicide or an aluminide. The model also missed our pass mark on published processes for Co, Cu, Ni, Pt, W and four nitrides, with no silicide or aluminide among them. They were listed beforehand, but the model was then changed after runs on closely related cycles, and a few weren't calculated. In rev-vdW-DF2 it grew the metal in 13 of 15 that did (7 if every adsorbate crowds every other, and 4 in RPBE), though two of those were only a Cu precursor's own decomposition. The count stayed at 13 until more of nitrogen's steps were added, which made it 14, but that came after these results had been seen, so the gain is no test. It grew the metal in just 2 of 12 more that had been set aside as poorer tests. It grew a conducting nitride in 2 of 10 that did, and only from 450 °C. Of 28 that gave an oxide, another nitride or nothing, it wrongly grew the conductor in 11 (4 with that crowding), and nothing in 14. With O₂ or O₃ as the only co-reactant, all 12 processes of Co, Cu, Ni and W really gave oxides, but it gave the metal in 7. It was off by a mean 122 K (23% of the absolute temperature; +89 K with its sign) in 11 lowest reported temperatures of growth, most of all on the nitrides, against 79 K for guessing their median. In 11 temperatures of decomposition, many only bounds and none on Cu or Ni, it was off by 264 K (51%; +264 K), or 135 K (26%; +84 K) with graphite, against 66 K. Those figures count as 650 °C the 2 that didn't grow below that, and the 7 that didn't decompose (1 with graphite)."], "members": [{"member": "Ru(0001)", "note": "With shared crowding, 0 K. The precursor's own deposition leaves 0 K of rev-vdW-DF2's window if its carbon can also become graphite with no barrier. At 375 °C rev-vdW-DF2 favours solid C after Ru(tmm)(CO)3, by 1.13 eV an atom. The model keeps such atoms on top, for another dose to remove, so a real film may be less pure, or that solid. The precursor's carbon has no sink in the model's main runs, so any that stays shuts the face, and limits the growth by assumption. A lack of deposition by the precursor alone, or a window's upper end, is therefore no sign that it's stable. In the other limit, if its carbon can also become graphite with no barrier, which may be too easy, the precursor alone first goes on depositing at 300 °C in rev-vdW-DF2. Only bare C atoms and chains become graphite, so any other fragments can jam the face, and delay that by over 100 K.", "rev-vdW-DF2": 25.0, "r²SCAN+rVV10": 0.0, "optB88-vdW": 0.0, "RPBE": 0.0}, {"member": "Ru(10-11)", "note": "With shared crowding, 50 K. The precursor's own deposition leaves 0 K of rev-vdW-DF2's window if its carbon can also become graphite with no barrier. At 375 °C rev-vdW-DF2 favours solid C after Ru(tmm)(CO)3, by 0.79 eV an atom. The model keeps such atoms on top, for another dose to remove, so a real film may be less pure, or that solid. The precursor's carbon has no sink in the model's main runs, so any that stays shuts the face, and limits the growth by assumption. A lack of deposition by the precursor alone, or a window's upper end, is therefore no sign that it's stable. In the other limit, if its carbon can also become graphite with no barrier, which may be too easy, the precursor alone first goes on depositing at 275 °C in rev-vdW-DF2. Only bare C atoms and chains become graphite, so any other fragments can jam the face, and delay that by over 100 K.", "rev-vdW-DF2": 100.0, "r²SCAN+rVV10": 50.0, "optB88-vdW": 100.0, "RPBE": 25.0}, {"member": "Ru(10-15)", "note": "With shared crowding, 0 K. The precursor's own deposition leaves 0 K of rev-vdW-DF2's window if its carbon can also become graphite with no barrier. At 250 °C rev-vdW-DF2 favours solid C after Ru(tmm)(CO)3, by 0.94 eV an atom. The model keeps such atoms on top, for another dose to remove, so a real film may be less pure, or that solid. In the model all sites are alike, and each fragment and top has the best place that was found, so on this face every site can act as the step's edge, and the terraces have no paths of their own. As the precursor lands, a ligand already lets go of much of its hold on the metal, so its binding includes that, and its first barriers aren't those of the whole molecule. Whether a search finds such a form is partly chance, and can make similar precursors' binding differ by over 2 eV. The precursor's carbon has no sink in the model's main runs, so any that stays shuts the face, and limits the growth by assumption. A lack of deposition by the precursor alone, or a window's upper end, is therefore no sign that it's stable. In the other limit, if its carbon can also become graphite with no barrier, which may be too easy, the precursor alone first goes on depositing at 125 °C in rev-vdW-DF2. Only bare C atoms and chains become graphite, so any other fragments can jam the face, and delay that by over 100 K. At 450 °C in r²SCAN+rVV10; 300 to 400 °C in optB88-vdW; 400 °C in RPBE the cycles don't settle, but swing, and their mean is given. Such swings need the model's uniform layer, and may not be real.", "rev-vdW-DF2": 50.0, "r²SCAN+rVV10": 0.0, "optB88-vdW": 125.0, "RPBE": 0.0}], "agreement": {"margin": 25.0, "all methods but RPBE": {"on_each_member's_sign": {"agree": 1, "disagree": 0, "too_close_to_tell": 2}, "on_each_pair's_order": {"agree": 1, "disagree": 0, "too_close_to_tell": 2}}, "all methods": {"on_each_member's_sign": {"agree": 0, "disagree": 0, "too_close_to_tell": 3}, "on_each_pair's_order": {"agree": 0, "disagree": 0, "too_close_to_tell": 3}}, "r²SCAN+rVV10 against rev-vdW-DF2": {"on_each_member's_sign": {"agree": 1, "disagree": 0, "too_close_to_tell": 2}, "on_each_pair's_order": {"agree": 2, "disagree": 0, "too_close_to_tell": 1}, "mean_difference": -41.7, "mean_absolute_difference_as_percent_of_the_mean_size": 71.4, "mean_absolute_difference_in_changes_between_members_as_percent_of_their_mean_size": 33.3}, "optB88-vdW against rev-vdW-DF2": {"on_each_member's_sign": {"agree": 2, "disagree": 0, "too_close_to_tell": 1}, "on_each_pair's_order": {"agree": 1, "disagree": 0, "too_close_to_tell": 2}, "mean_difference": 16.7, "mean_absolute_difference_as_percent_of_the_mean_size": 57.1, "mean_absolute_difference_in_changes_between_members_as_percent_of_their_mean_size": 133.3}, "RPBE against rev-vdW-DF2": {"on_each_member's_sign": {"agree": 0, "disagree": 0, "too_close_to_tell": 3}, "on_each_pair's_order": {"agree": 0, "disagree": 0, "too_close_to_tell": 3}, "mean_difference": -50.0, "mean_absolute_difference_as_percent_of_the_mean_size": 85.7, "mean_absolute_difference_in_changes_between_members_as_percent_of_their_mean_size": 66.7}}}]}